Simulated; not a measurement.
{"property": "ideal tensile strength", "host": "CuI", "host_structure": "zinc-blende", "load": "tension along [1 0 0]", "series": ["Ideal strengths of zinc-blende CuI", "The ideal strength of zinc-blende crystals in tension along [1 0 0]"], "definition": "The crystal is stretched along [1 0 0], which is z, with its atoms and the other five stresses relaxed. The x axis is along [0 1 0]. The ideal strength is the first peak of the true stress against the engineering strain, along a path that keeps the cell's periodicity and the symmetry that the load leaves. It is an upper bound for a crystal with no defects, and real ones usually fail far below it.", "method": "r²SCAN, PBEsol and RPBE each relaxed the crystal and followed its own path, in VASP 6.6.1 (a patched build), in a cell of 2 atoms with 4,096 k-points and Gaussian smearing of 0.1 eV. All values are from plane waves to 600 eV and the PAW datasets Cu_GW and I. Stresses were corrected for the basis's Pulay stress. An optimiser of ours relaxed whatever the load's symmetry leaves free, until what was left should change the stress by about 1% or 0.02 GPa, though a point, even the peak, can be some 6% high where the crystal is about to give way. A fall of under 2% or 0.03 GPa isn't counted as a peak. The peak is the highest calculated point, so its strain can be off by half a step, and its stress can be about 2% low. The runs had no spin, and at the highest stress a start from parallel moments found no lower state. r²SCAN's path was tested near its highest stress, and further back if it was unstable there. The test took the phonons by finite displacements (Phonopy), at the 16 wavevectors of a supercell of 32 atoms with 64 k-points, and long waves in every direction from the elastic constants under that stress. It misses instabilities at other wavevectors, and any that has healed by that strain. Wavevectors are in the conventional cell's reciprocal vectors. A long wave's stiffness isn't given where a phonon at Γ is imaginary. Gaps are those on the k-mesh. There is no spin–orbit coupling, zero-point motion or temperature.", "known_errors": "On the cases calculated so far, the main method missed its check against published measurements, most of them taken from abstracts or at second hand: the limit in tension should be at least the strength of the best whiskers, nanowires and sheets, and was 2.4 times that at the median of 31 axes. But it was over 10% below in 5, mostly fcc metals along [1 1 0], whose measurements are themselves doubtful. Over all, the order was right in 84% of the pairs whose measurements differ by over 30%. In a sample of cases, a finer k-mesh with less smearing moved most peaks by under 1%, but several metals' by up to 7%. Where a curve pauses, the mesh can also decide whether that pause counts as the first peak, and so change the value severalfold. Single points in a second code, our DFT code, on the same structures gave most peak stresses within 2%, and all over 1 GPa within 6%.", "peak_stress_GPa": {"r2SCAN": null, "PBEsol": 16.0, "RPBE": null}, "agreement": "Fewer than two methods gave a value.", "strain_at_the_peak_percent": {"r2SCAN": null, "PBEsol": 60.0, "RPBE": null}, "how_the_path_ends": {"r2SCAN": "The stress hadn't clearly fallen at a strain of 70.0%, where the path was ended. Its highest was 14.9 GPa.", "PBEsol": "The stress passes through a smooth peak.", "RPBE": "The stress hadn't clearly fallen at a strain of 70.0%, where the path was ended. Its highest was 10.9 GPa."}, "earlier_instability": "In r²SCAN the path becomes unstable at about 28.1% strain and 9.25 GPa, which is 62% of its highest stress, by a soft phonon at q = (0, 1, 0). Beyond that the crystal would leave this path. It may fail there, or turn into a less symmetric form that carries more, which wasn't followed.", "unstrained_crystal": {"space_group": "F-43m (216)", "conventional_cell_to_which_the_indices_refer": {"r2SCAN": {"a_ang": 6.013}, "PBEsol": {"a_ang": 5.939}, "RPBE": {"a_ang": 6.19}}, "modulus_under_this_load_from_the_elastic_constants_r2SCAN_GPa": 25.8, "the_same_from_a_parabola_through_the_path's_first_three_points_r2SCAN_GPa": 24.5, "structure_r2SCAN": {"cell_ang": [[3.007, 3.007, 0.0], [0.0, 3.007, 3.007], [3.007, 0.0, 3.007]], "atoms_ang": ["Cu 0.000 0.000 0.000", "I 1.503 1.503 1.503"]}}, "path_r2SCAN": {"columns": ["strain_percent", "stress_GPa", "energy_meV_per_atom", "volume_change_percent", "strain_along_x_percent", "strain_along_y_percent", "the_Cu–I_bond_that_stretches_most_ang", "gap_eV"], "rows": ["0.0 | -0.01 | 0.0 | 0.0 | 0.0 | 0.0 | 2.604 | 1.68", "1.0 | 0.25 | 0.2 | 0.2 | -0.4 | -0.4 | 2.606 | 1.66", "2.5 | 0.67 | 1.3 | 0.5 | -1.0 | -1.0 | 2.609 | 1.64", "5.0 | 1.42 | 5.6 | 1.0 | -1.9 | -1.9 | 2.616 | 1.6", "7.5 | 2.19 | 12.8 | 1.5 | -2.8 | -2.8 | 2.623 | 1.56", "10.0 | 3.03 | 23.2 | 2.1 | -3.6 | -3.6 | 2.633 | 1.51", "12.5 | 3.89 | 36.7 | 2.8 | -4.4 | -4.4 | 2.644 | 1.45", "15.0 | 4.75 | 53.2 | 3.4 | -5.2 | -5.2 | 2.656 | 1.39", "17.5 | 5.66 | 72.8 | 4.3 | -5.8 | -5.8 | 2.671 | 1.31", "20.0 | 6.53 | 95.5 | 5.0 | -6.4 | -6.4 | 2.685 | 1.24", "22.5 | 7.4 | 121.1 | 6.0 | -7.0 | -7.0 | 2.702 | 1.15", "25.0 | 8.26 | 149.6 | 6.9 | -7.5 | -7.5 | 2.72 | 1.06", "27.5 | 9.06 | 180.7 | 8.0 | -8.0 | -8.0 | 2.739 | 0.96", "30.0 | 9.84 | 214.4 | 9.2 | -8.4 | -8.4 | 2.76 | 0.86", "32.5 | 10.6 | 250.5 | 10.4 | -8.7 | -8.7 | 2.781 | 0.76", "35.0 | 11.2 | 288.8 | 11.8 | -9.0 | -9.0 | 2.804 | 0.67", "37.5 | 11.9 | 329.1 | 13.2 | -9.3 | -9.3 | 2.827 | 0.57", "40.0 | 12.4 | 371.1 | 14.6 | -9.5 | -9.5 | 2.851 | 0.47", "42.5 | 12.9 | 414.9 | 16.2 | -9.7 | -9.7 | 2.876 | 0.37", "45.0 | 13.4 | 460.2 | 17.9 | -9.8 | -9.8 | 2.903 | 0.28", "47.5 | 13.8 | 506.8 | 19.5 | -10.0 | -10.0 | 2.929 | 0.19", "50.0 | 14.1 | 554.6 | 21.3 | -10.1 | -10.1 | 2.956 | 0.0", "52.5 | 14.4 | 603.1 | 23.1 | -10.1 | -10.1 | 2.984 | 0.0", "55.0 | 14.6 | 652.4 | 24.9 | -10.2 | -10.2 | 3.012 | 0.0", "57.5 | 14.7 | 702.4 | 26.9 | -10.3 | -10.3 | 3.041 | 0.0", "60.0 | 14.9 | 752.8 | 28.8 | -10.3 | -10.3 | 3.07 | 0.0", "62.5 | 14.9 | 803.2 | 30.7 | -10.3 | -10.3 | 3.099 | 0.0", "65.0 | 14.9 | 853.8 | 32.8 | -10.3 | -10.3 | 3.129 | 0.0", "67.5 | 14.9 | 904.4 | 34.4 | -10.4 | -10.4 | 3.157 | 0.0", "70.0 | 14.8 | 954.6 | 35.8 | -10.6 | -10.6 | 3.185 | 0.0"]}, "tests_of_stability_r2SCAN": {"columns": ["strain_percent", "lowest_phonon", "stiffness_of_the_softest_long_wave_GPa"], "rows": ["22.5 | 0.97 THz at q = (0, 0.5, -0.5) | 2.0", "27.5 | 0.63 THz at q = (0, 1, 0) | 1.0", "30.0 | 1.10i THz at q = (0, 1, 0) | -2.0", "35.0 | 2.18i THz at q = (0, 1, 0) | -17.6", "52.5 | 3.77i THz at q = (0, 1, 0) | –"]}, "path_PBEsol_strain_percent_and_stress_GPa": "0.0 0.01; 1.0 0.27; 2.5 0.73; 5.0 1.49; 7.5 2.32; 10.0 3.19; 12.5 4.11; 15.0 5.05; 17.5 6.0; 20.0 6.94; 22.5 7.9; 25.0 8.82; 27.5 9.71; 30.0 10.6; 32.5 11.4; 35.0 12.1; 37.5 12.8; 40.0 13.5; 42.5 14.0; 45.0 14.5; 47.5 14.9; 50.0 15.3; 52.5 15.6; 55.0 15.8; 57.5 15.9; 60.0 16.0; 62.5 15.9; 65.0 15.7; 67.5 15.3", "path_RPBE_strain_percent_and_stress_GPa": "0.0 0.0; 1.0 0.23; 2.5 0.59; 5.0 1.2; 7.5 1.87; 10.0 2.53; 12.5 3.2; 15.0 3.89; 17.5 4.56; 20.0 5.23; 22.5 5.88; 25.0 6.5; 27.5 7.1; 30.0 7.65; 32.5 8.17; 35.0 8.65; 37.5 9.08; 40.0 9.46; 42.5 9.8; 45.0 10.1; 47.5 10.3; 50.0 10.5; 52.5 10.7; 55.0 10.8; 57.5 10.9; 60.0 10.9; 62.5 10.9; 65.0 10.8; 67.5 10.8; 70.0 10.7", "at_the_highest_stress_r2SCAN": {"space_group": "I-4m2 (119)", "stresses_xx_yy_zz_yz_xz_xy_GPa_tension_positive": [0.04, 0.04, 14.9, 0.0, 0.0, 0.0], "bonds_in_the_cell_with_their_lengths_unstrained_and_here_ang": ["4 Cu–I: 2.60 to 3.13"], "structure": {"cell_ang": [[2.698, 2.698, 0.0], [0.0, 2.698, 4.961], [2.698, 0.0, 4.961]], "atoms_ang": ["Cu 0.000 0.000 0.000", "I 1.349 1.349 2.481"]}}, "run_times": ["r²SCAN relaxation of the crystal, in VASP (2 atoms): 203 s on 16 vCPUs (AMD EPYC).", "r²SCAN relaxations along the path, in VASP, 2 runs (2 atoms): 155 to 1,222 s each on 16 vCPUs (AMD EPYC).", "r²SCAN single point at the peak, and a trial of moments, in VASP (2 atoms): 217 s on 16 vCPUs (AMD EPYC).", "HSE06 single point at the peak, in VASP (2 atoms): 1,040 s on 32 vCPUs (AMD EPYC).", "r²SCAN single point at the peak, in VASP (2 atoms): 18 s on 16 vCPUs (AMD EPYC).", "r²SCAN phonons and stiffness of the unstrained crystal, in VASP (32 atoms): 3,967 s on 32 vCPUs (AMD EPYC).", "r²SCAN phonons and stiffness of the strained crystal, in VASP, 5 runs (32 atoms): 2,817 to 5,877 s each on 32 vCPUs (AMD EPYC, Intel Xeon).", "PBEsol relaxation of the crystal, in VASP (2 atoms): 26 s on 16 vCPUs (AMD EPYC).", "PBEsol relaxations along the path, in VASP (2 atoms): 615 s on 16 vCPUs (Intel Xeon).", "RPBE relaxation of the crystal, in VASP (2 atoms): 40 s on 16 vCPUs (AMD EPYC).", "RPBE relaxations along the path, in VASP (2 atoms): 1,011 s on 16 vCPUs (AMD EPYC)."]}